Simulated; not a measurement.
{"series": "Adsorption of SiHx on Ru(0001), with a full layer of H in fcc hollows", "what_changes": "the number of H", "about": "These values are gathered from the members' own records, and the series may have further members that aren't given here. A pair of members is compared in the methods that have both. The methods disagree on it if two put it in opposite orders, each by more than any stated margin, and it's otherwise too close to tell if one is within that margin. Signs are counted likewise. A percentage is null where the mean size is within the margin. Agreement between methods doesn't show that they're right.", "quantities": [{"quantity": "adsorption energy, in eV", "methods_and_checks": ["Plane-wave PAW DFT, with one adsorbate in a periodic slab's cell. A learned potential proposed the poses, r²SCAN+rVV10 relaxed the best, and the other functionals took its lowest structure, which they relaxed again on metals and left as it was elsewhere, so another form may be lower in them. Each value is for the lowest structure found in which the adsorbate stays whole, counted from the clean slab and the free adsorbate, and is negative for binding. A member that reacted in every start, or in effect in its lowest structure, is missing. Reactions weren't searched for and no barrier was calculated, so a member with no remark on a lower product may be only metastable too. Members can also differ in their cell, as each one's coverage shows, and unlike surfaces in their slab's thickness and in how fully they're ended."], "members": [{"member": "SiH2", "note": "1.0 per nm²; Si bonded to the surface's Ru at 2.35 Å; its class is unchecked against measurements", "r²SCAN+rVV10": -3.37, "rev-vdW-DF2": -3.02, "vdW-DF2": -2.36, "RPBE": -2.57}, {"member": "SiH3", "note": "1.0 per nm²; Si bonded to the surface's Ru at 2.42 Å; its class is unchecked against measurements", "r²SCAN+rVV10": -1.95, "rev-vdW-DF2": -1.83, "vdW-DF2": -1.17, "RPBE": -1.29}, {"member": "SiH4", "note": "1.0 per nm²; no bond to the surface; its class is unchecked against measurements", "r²SCAN+rVV10": -0.22, "rev-vdW-DF2": -0.19, "vdW-DF2": -0.19}], "agreement": {"margin": 0.05, "all methods": {"on_each_member's_sign": {"agree": 3, "disagree": 0}, "on_each_pair's_order": {"agree": 3, "disagree": 0}}, "rev-vdW-DF2 against r²SCAN+rVV10": {"on_each_member's_sign": {"agree": 3, "disagree": 0}, "on_each_pair's_order": {"agree": 3, "disagree": 0}, "mean_difference": 0.167, "mean_absolute_difference_as_percent_of_the_mean_size": 9.0, "mean_absolute_difference_in_changes_between_members_as_percent_of_their_mean_size": 10.2}, "vdW-DF2 against r²SCAN+rVV10": {"on_each_member's_sign": {"agree": 3, "disagree": 0}, "on_each_pair's_order": {"agree": 3, "disagree": 0}, "mean_difference": 0.607, "mean_absolute_difference_as_percent_of_the_mean_size": 32.9, "mean_absolute_difference_in_changes_between_members_as_percent_of_their_mean_size": 31.1}, "RPBE against r²SCAN+rVV10": {"on_each_member's_sign": {"agree": 2, "disagree": 0}, "on_each_pair's_order": {"agree": 1, "disagree": 0}, "mean_difference": 0.73, "mean_absolute_difference_as_percent_of_the_mean_size": 27.4, "mean_absolute_difference_in_changes_between_members_as_percent_of_their_mean_size": 9.9}}}]}